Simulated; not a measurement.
{"material": "Fddd Ag₂SO₄(111) on Fm-3m MgO(100)", "family": "junctions of semiconductors and insulators", "design": {"substrate": "MgO", "film": "Ag2SO4", "fit": 1}, "method": "One abrupt interface between two stoichiometric slabs in vacuum, at 0 K, with the film strained to the substrate. Indices are on the axes of each space group's standard setting. Each crystal was relaxed beforehand in r²SCAN+rVV10 in VASP. The learned potential PET-MAD ranked its faces and endings, and with D3 chose the arrangement, and but for magnetic metals and some other magnets set the film's thinning and inner displacements and each slab's far face, which DFT holds as they are. r²SCAN+rVV10 in our DFT code (PAW, 480 eV, dipole correction) relaxed up to 6 Å on each side of the interface, and the same atoms of each slab alone, for up to three pairs of endings. The values are those of the pair with the highest work of separation less the cost of its two cuts, which is the potential's less what the bare slabs gain in DFT. Band edges are those of the unstrained bulk crystals in HSE06, plus any spin–orbit shift from r²SCAN in VASP, lined up by the atoms' potentials in each slab's middle, and followed to the interface along any field there.", "check_against_measurements": {"summary": "The valence offsets were compared with published measurements on 103 pairs, whatever face was measured, and the conduction offsets on 40, many of them derived from measured gaps. They were 0.91 and 0.93 eV off (root mean square). Half of the valence offsets were within 0.38 eV, but 19 missed by over 1 eV, and the worst by 3.9 eV. Sorted afterwards, those with a face that is said to be made neutral by a partly filled plane, or with a warning of a field, did no better than predicting no change, and those with a gap of over 6 eV were about 1.2 eV off. The work and the dipole are unchecked. About a fifth of the library was added after this comparison: most of its magnets, ordered alloys and semimetals, every crystal of over 24 atoms, and those with Pr, Nd or a noble gas.", "properties": {"valence offset": {"bar": "missed, with a mean error in a change of 0.92 eV, against a bar of 0.35 and 1.76 for predicting no change", "least_change_taken_as_resolved": "0.95 eV"}, "conduction offset": {"bar": "missed, with a mean error in a change of 0.70 eV, against a bar of 0.35 and 1.42 for predicting no change", "least_change_taken_as_resolved": "0.95 eV"}}}, "known_limit": "Our DFT code often warns that a k-mesh, which is shifted off Γ, lacks the crystal's symmetry. For 107 bulk crystals with that warning, the HSE06 gaps were within 0.1 eV of VASP's. Its effect on the slabs is untested.", "warnings": ["Nothing tests how far the two crystals would react in time, or whether this interface could be grown. Other faces, endings or oxygen contents can give very different values."], "substrate": {"formula": "MgO", "space_group": "Fm-3m", "lattice_lengths_A": [4.185, 4.185, 4.185], "face": "(100)", "cells_in_the_ending": 1, "outer_planes_before_relaxing": "MgO, MgO at 2.1 Å", "on_the_relaxed_bare_face": "each element's outermost atom lies at a depth of 0.0 Å for O and 0.0 Å for Mg", "hse06_gap_eV": 6.69, "r2scan_rvv10_gap_without_spin_orbit_coupling_eV": 5.78, "spin_orbit_coupling_included": false, "bare_ionisation_energy_eV": 6.3, "bare_electron_affinity_eV": -0.39}, "film": {"formula": "Ag2SO4", "space_group": "Fddd", "lattice_lengths_A": [5.774, 10.155, 12.617], "face": "(111)", "cells_in_the_ending": 1, "outer_planes_before_relaxing": "Ag, O₂ at 0.8 Å, AgO₂ at 1.3 Å, S at 1.5 Å", "on_the_relaxed_bare_face": "each element's outermost atom lies at a depth of 0.0 Å for Ag, 0.0 Å for O and 0.8 Å for S", "note": "The lattice lengths are the unstrained crystal's, and the bare levels the strained film's.", "hse06_gap_eV": 3.16, "r2scan_rvv10_gap_without_spin_orbit_coupling_eV": 1.77, "spin_orbit_coupling_included": true, "bare_ionisation_energy_eV": 6.75, "bare_electron_affinity_eV": 3.59}, "fit": "2 cells of Ag₂SO₄(111) on 9 of MgO(100), with [10-1] along [01-3], in 78.8 Å² and 274 atoms; the film is strained by +4.5% and −4.9% in the plane and +0.9% along its normal", "values": {"valence_offset_eV": -0.08, "conduction_offset_eV": -3.61, "work_of_separation_J_per_m2": 0.71, "shortest_distance_across_A": 2.13, "interface_dipole_eV": 0.37, "alignment": "between types I and II, as the two valence edges are nearly level"}, "standard_errors": {}, "definitions": {"valence_offset_eV": "The film's valence edge less the substrate's.", "conduction_offset_eV": "The film's conduction edge less the substrate's.", "work_of_separation_J_per_m2": "The energy to part the interface into two relaxed slabs, with the film still strained.", "shortest_distance_across_A": "The shortest distance between an atom of the substrate and one of the film.", "interface_dipole_eV": "How far joining raises the film's levels against the substrate's, from where a common vacuum level puts them."}, "search": ["the learned potential PET-MAD, with D3's dispersion, relaxed 32 placings, and has a work of separation of 1.00 J/m² for this one", "MgO ends, before relaxing and in one cell of its face, in MgO, MgO at 2.1 Å", "Ag₂SO₄ ends, before relaxing and in one cell of its face, in Ag, O₂ at 0.8 Å, AgO₂ at 1.3 Å, S at 1.5 Å"], "other_endings": [], "bonding": "shortest distance across 2.13 Å (O–Mg, the film's atom first); contacts within 1.17 times their covalent radii and 0.7 Å of both atoms' shortest: O–Mg 2.5 per nm² at 2.13–2.17 Å, Ag–O 2.5 per nm² at 2.27–2.45 Å, Ag–Mg 7.6 per nm² at 2.56–3.15 Å", "structure": {"cell_A": [[2.959, 5.918, 0.0], [-11.836, 2.959, 0.0], [0.0, 0.0, 50.4]], "symbols": "Mg O Mg O Mg O Mg O Mg O Mg O Mg O Mg O Mg O Mg O Mg O Mg O Mg O Mg O Mg O Mg O Mg O Mg O Mg O Mg O Mg O Mg O Mg O Mg O Mg O Mg O Mg O Mg O Mg O Mg O Mg O Mg O Mg O Mg O Mg O Mg O Mg O Mg O Mg O Mg O Mg O Mg O Mg O Mg O Mg O Mg O Mg O Mg O Mg O Mg O Mg O Mg O Mg O Mg O Mg O Mg O Mg O Mg O Mg O Mg O Mg O Mg O Mg O Mg O Mg O Mg O Mg O Mg O Mg O Mg O Mg O Mg O Mg O Mg O Mg O Mg O Mg O Mg O Mg O Mg O Mg O Ag O O Ag O O S S O O Ag O O Ag Ag O O Ag O O S S O O Ag O O Ag Ag O O Ag O O S S O O Ag O O Ag Ag O O Ag O O S S O O Ag O O Ag Ag O O Ag O O S S O O Ag O O Ag Ag O O Ag O O S S O O Ag O O Ag Ag O O Ag O O S S O O Ag O O Ag Ag O O Ag O O S S O O Ag O O Ag", "substrate_atoms": 162, "positions_from_the_learned_potential_A": [[-8.88, 2.96, 7.06], [-7.4, 4.44, 7.04], [-7.4, 4.44, 9.15], [-8.88, 2.96, 9.17], [-5.92, 5.92, 11.24], [-7.4, 4.44, 11.26], [-7.4, 4.44, 13.34], [-8.88, 5.92, 13.34], [-8.88, 2.96, 15.44], [-7.4, 4.44, 15.44], [-7.4, 4.44, 17.53], [-5.92, 2.96, 17.53], [-8.88, 2.96, 19.64], [-7.4, 4.44, 19.6], [-7.39, 4.43, 21.74], [-8.87, 2.95, 21.7], [-8.9, 2.89, 23.8], [-7.42, 4.41, 23.83], [-8.88, 5.92, 7.06], [-7.4, 7.4, 7.04], [-7.4, 7.4, 9.15], [-8.88, 5.92, 9.17], [-8.88, 2.96, 11.24], [-7.4, 7.4, 11.26], [-7.4, 7.4, 13.34], [2.96, 5.92, 13.34], [-8.88, 5.92, 15.44], [-7.4, 7.4, 15.44], [-7.4, 7.4, 17.53], [-5.92, 5.92, 17.53], [-8.88, 5.92, 19.64], [-7.4, 7.4, 19.6], [-7.39, 7.39, 21.75], [-8.88, 5.93, 21.69], [-8.89, 5.96, 23.74], [-7.4, 7.38, 23.82], [-5.92, 2.96, 7.06], [-4.44, 4.44, 7.04], [-4.44, 4.44, 9.15], [-5.92, 2.96, 9.17], [-2.96, 5.92, 11.24], [-4.44, 4.44, 11.26], [-4.44, 4.44, 13.34], [-5.92, 5.92, 13.34], [-5.92, 2.96, 15.44], [-4.44, 4.44, 15.44], [-4.44, 4.44, 17.53], [-2.96, 2.96, 17.53], [-5.92, 2.95, 19.64], [-4.44, 4.44, 19.59], [-4.47, 4.45, 21.71], [-5.93, 2.95, 21.7], [-5.88, 2.91, 23.89], [-4.42, 4.43, 23.73], [-5.92, 5.92, 7.06], [-4.44, 7.4, 7.04], [-4.44, 7.4, 9.15], [-5.92, 5.92, 9.17], [-5.92, 2.96, 11.24], [-4.44, 7.4, 11.26], [-4.44, 7.4, 13.34], [-8.88, 2.96, 13.34], [-5.92, 5.92, 15.44], [-4.44, 7.4, 15.44], [-4.44, 7.4, 17.53], [-2.96, 5.92, 17.53], [-5.92, 5.92, 19.64], [-4.44, 7.4, 19.6], [-4.44, 7.38, 21.75], [-5.93, 5.91, 21.69], [-5.89, 5.88, 24.0], [-4.43, 7.36, 23.83], [-2.96, 2.96, 7.06], [-1.48, 4.44, 7.04], [-1.48, 4.44, 9.15], [-2.96, 2.96, 9.17], [-0.0, 5.92, 11.24], [-1.48, 4.44, 11.26], [-1.48, 4.44, 13.34], [-2.96, 5.92, 13.34], [-2.96, 2.96, 15.44], [-1.48, 4.44, 15.44], [-1.48, 4.44, 17.53], [-0.0, 2.96, 17.53], [-2.95, 2.96, 19.63], [-1.47, 4.44, 19.59], [-1.45, 4.45, 21.72], [-2.95, 2.96, 21.65], [-3.0, 2.99, 23.65], [-1.5, 4.45, 23.78], [-2.96, 5.92, 7.06], [-4.44, 1.48, 7.04], [-4.44, 1.48, 9.15], [-2.96, 5.92, 9.17], [-2.96, 2.96, 11.24], [-4.44, 1.48, 11.26], [-4.44, 1.48, 13.34], [-5.92, 2.96, 13.34], [-2.96, 5.92, 15.44], [-4.44, 1.48, 15.44], [-4.44, 1.48, 17.53], [-0.0, 5.92, 17.53], [-2.96, 5.92, 19.63], [-4.44, 1.48, 19.59], [-4.43, 1.46, 21.71], [-2.96, 5.91, 21.67], [-2.95, 5.89, 23.75], [-4.43, 1.46, 23.75], [2.96, 5.92, 7.06], [-10.36, 4.44, 7.04], [-10.36, 4.44, 9.15], [2.96, 5.92, 9.17], [-8.88, 5.92, 11.24], [-10.36, 4.44, 11.26], [-10.36, 4.44, 13.34], [0.0, 2.96, 13.34], [0.0, 0.0, 15.44], [-10.36, 4.44, 15.44], [-10.36, 4.44, 17.53], [-8.88, 2.96, 17.53], [-11.83, 2.96, 19.65], [-10.35, 4.44, 19.61], [-10.36, 4.44, 21.74], [-11.83, 2.96, 21.72], [-11.79, 3.02, 23.94], [-10.31, 4.47, 23.77], [-0.0, 2.96, 7.06], [1.48, 4.44, 7.04], [1.48, 4.44, 9.15], [-0.0, 2.96, 9.17], [2.96, 5.92, 11.24], [1.48, 4.44, 11.26], [1.48, 4.44, 13.34], [0.0, 5.92, 13.34], [-0.0, 2.96, 15.44], [1.48, 4.44, 15.44], [1.48, 4.44, 17.53], [-8.88, 5.92, 17.53], [0.0, 2.96, 19.65], [1.48, 4.44, 19.6], [1.47, 4.47, 21.76], [0.01, 2.97, 21.71], [-0.02, 2.99, 23.91], [1.51, 4.48, 23.89], [-0.0, 5.92, 7.06], [-1.48, 1.48, 7.04], [-1.48, 1.48, 9.15], [-0.0, 5.92, 9.17], [-0.0, 2.96, 11.24], [-1.48, 1.48, 11.26], [-1.48, 1.48, 13.34], [-2.96, 2.96, 13.34], [-0.0, 5.92, 15.44], [-1.48, 1.48, 15.44], [-1.48, 1.48, 17.53], [2.96, 5.92, 17.53], [0.01, 5.92, 19.64], [-1.47, 1.48, 19.6], [-1.47, 1.47, 21.75], [0.01, 5.92, 21.69], [-0.02, 5.94, 23.99], [-1.51, 1.51, 23.81], [-2.82, 6.04, 43.36], [-0.28, 6.3, 43.2], [0.88, 4.14, 43.35], [-1.96, 2.13, 42.57], [-5.75, 2.3, 42.47], [-1.4, 4.31, 42.53], [-0.05, 4.97, 42.57], [-5.21, 2.48, 41.12], [-3.85, 3.1, 41.15], [0.46, 5.15, 41.18], [-3.38, 5.24, 40.74], [-0.22, 1.86, 40.34], [-2.09, 7.08, 40.43], [-2.53, 1.22, 39.8], [0.23, 3.68, 39.02], [-2.98, 5.17, 38.36], [-1.96, 2.96, 38.2], [-1.95, 7.11, 37.85], [0.25, 5.62, 37.79], [-4.29, 3.34, 37.58], [-2.92, 3.91, 37.59], [0.7, 5.9, 36.41], [-0.89, 0.55, 36.41], [-2.46, 4.19, 36.2], [-0.26, 2.7, 36.14], [-3.21, 0.93, 35.79], [0.77, 4.64, 35.63], [-2.55, 6.15, 35.0], [-2.97, 2.66, 34.29], [-0.37, 2.7, 33.66], [-5.26, 1.97, 33.49], [0.66, 4.64, 33.14], [-3.05, 4.63, 33.08], [-1.67, 0.87, 32.87], [-0.31, 1.44, 32.88], [-2.6, 4.91, 31.7], [-1.23, 5.48, 31.7], [0.15, 1.71, 31.49], [-3.57, 1.71, 31.44], [-9.48, 7.33, 31.09], [-2.54, 3.62, 30.93], [0.18, 3.67, 30.28], [-11.78, 2.96, 29.55], [-3.41, 1.4, 28.49], [0.57, 5.09, 28.46], [-2.16, 3.39, 28.7], [-0.34, 1.76, 28.11], [-1.76, 5.45, 27.8], [-0.39, 6.01, 27.79], [0.43, 1.83, 26.85], [-10.0, 5.19, 27.17], [0.07, 6.19, 26.37], [2.18, 4.47, 26.48], [-0.14, 2.93, 26.01], [-11.45, 3.5, 26.14], [-2.44, 2.53, 26.09], [-8.74, 7.52, 43.36], [-6.2, 7.78, 43.2], [-5.04, 5.62, 43.35], [-7.87, 3.61, 42.57], [0.16, 0.82, 42.47], [-7.32, 5.79, 42.53], [-5.97, 6.45, 42.57], [-11.13, 3.96, 41.12], [-9.77, 4.58, 41.15], [-5.46, 6.63, 41.18], [-9.3, 6.72, 40.74], [-6.14, 3.34, 40.34], [-8.0, 8.56, 40.43], [-8.45, 2.7, 39.8], [-5.68, 5.15, 39.02], [-8.9, 6.65, 38.36], [-7.88, 4.44, 38.2], [-7.87, 8.59, 37.85], [-5.67, 7.1, 37.79], [-10.2, 4.82, 37.58], [-8.84, 5.39, 37.59], [-5.21, 7.38, 36.41], [-6.8, 2.03, 36.41], [-8.38, 5.66, 36.2], [-6.18, 4.18, 36.14], [-9.13, 2.41, 35.79], [-5.15, 6.12, 35.63], [-8.47, 7.63, 35.0], [-8.89, 4.14, 34.29], [-6.28, 4.18, 33.66], [-11.18, 3.45, 33.49], [-5.26, 6.12, 33.14], [-8.97, 6.11, 33.08], [-7.59, 2.35, 32.87], [-6.22, 2.92, 32.88], [-8.52, 6.39, 31.7], [-7.15, 6.96, 31.7], [-5.77, 3.19, 31.49], [-9.48, 3.19, 31.44], [-3.56, 5.85, 31.09], [-8.47, 5.12, 30.92], [-5.71, 5.25, 30.34], [-5.82, 1.67, 29.49], [-9.22, 3.08, 28.92], [-5.12, 6.86, 28.65], [-7.94, 4.99, 28.68], [-5.78, 3.79, 28.16], [-7.47, 7.13, 28.01], [-6.13, 7.79, 28.05], [-5.29, 4.02, 26.79], [-3.82, 4.2, 26.78], [-8.64, 2.26, 26.7], [-3.56, 6.67, 26.6], [-5.89, 5.25, 26.2], [-5.67, 2.85, 25.96], [-8.21, 4.51, 25.97]], "relaxed_positions_A": [[-8.88, 2.96, 7.06], [-7.4, 4.44, 7.04], [-7.4, 4.44, 9.15], [-8.88, 2.96, 9.17], [-5.92, 5.92, 11.24], [-7.4, 4.44, 11.26], [-7.4, 4.44, 13.34], [-8.88, 5.92, 13.34], [-8.88, 2.96, 15.44], [-7.4, 4.44, 15.44], [-7.4, 4.44, 17.53], [-5.92, 2.96, 17.53], [-8.88, 2.96, 19.63], [-7.4, 4.44, 19.63], [-7.39, 4.43, 21.74], [-8.87, 2.95, 21.74], [-8.9, 2.89, 23.8], [-7.42, 4.41, 23.89], [-8.88, 5.92, 7.06], [-7.4, 7.4, 7.04], [-7.4, 7.4, 9.15], [-8.88, 5.92, 9.17], [-8.88, 2.96, 11.24], [-7.4, 7.4, 11.26], [-7.4, 7.4, 13.34], [2.96, 5.92, 13.34], [-8.88, 5.92, 15.44], [-7.4, 7.4, 15.44], [-7.4, 7.4, 17.53], [-5.92, 5.92, 17.53], [-8.88, 5.92, 19.63], [-7.4, 7.4, 19.63], [-7.39, 7.4, 21.74], [-8.88, 5.93, 21.72], [-8.89, 5.96, 23.74], [-7.41, 7.38, 23.85], [-5.92, 2.96, 7.06], [-4.44, 4.44, 7.04], [-4.44, 4.44, 9.15], [-5.92, 2.96, 9.17], [-2.96, 5.92, 11.24], [-4.44, 4.44, 11.26], [-4.44, 4.44, 13.34], [-5.92, 5.92, 13.34], [-5.92, 2.96, 15.44], [-4.44, 4.44, 15.44], [-4.44, 4.44, 17.53], [-2.96, 2.96, 17.53], [-5.92, 2.96, 19.63], [-4.45, 4.44, 19.62], [-4.47, 4.45, 21.72], [-5.93, 2.95, 21.74], [-5.88, 2.92, 23.92], [-4.43, 4.44, 23.78], [-5.92, 5.92, 7.06], [-4.44, 7.4, 7.04], [-4.44, 7.4, 9.15], [-5.92, 5.92, 9.17], [-5.92, 2.96, 11.24], [-4.44, 7.4, 11.26], [-4.44, 7.4, 13.34], [-8.88, 2.96, 13.34], [-5.92, 5.92, 15.44], [-4.44, 7.4, 15.44], [-4.44, 7.4, 17.53], [-2.96, 5.92, 17.53], [-5.92, 5.92, 19.63], [-4.44, 7.4, 19.63], [-4.44, 7.39, 21.74], [-5.93, 5.92, 21.75], [-5.9, 5.89, 23.95], [-4.43, 7.36, 23.91], [-2.96, 2.96, 7.06], [-1.48, 4.44, 7.04], [-1.48, 4.44, 9.15], [-2.96, 2.96, 9.17], [-0.0, 5.92, 11.24], [-1.48, 4.44, 11.26], [-1.48, 4.44, 13.34], [-2.96, 5.92, 13.34], [-2.96, 2.96, 15.44], [-1.48, 4.44, 15.44], [-1.48, 4.44, 17.53], [0.0, 2.96, 17.53], [-2.96, 2.96, 19.62], [-1.47, 4.44, 19.62], [-1.46, 4.44, 21.72], [-2.96, 2.96, 21.68], [-3.0, 3.0, 23.66], [-1.5, 4.44, 23.82], [-2.96, 5.92, 7.06], [-4.44, 1.48, 7.04], [-4.44, 1.48, 9.15], [-2.96, 5.92, 9.17], [-2.96, 2.96, 11.24], [-4.44, 1.48, 11.26], [-4.44, 1.48, 13.34], [-5.92, 2.96, 13.34], [-2.96, 5.92, 15.44], [-4.44, 1.48, 15.44], [-4.44, 1.48, 17.53], [0.0, 5.92, 17.53], [-2.96, 5.92, 19.62], [-4.44, 1.48, 19.62], [-4.44, 1.47, 21.71], [-2.96, 5.92, 21.7], [-2.94, 5.89, 23.76], [-4.42, 1.46, 23.79], [2.96, 5.92, 7.06], [-10.36, 4.44, 7.04], [-10.36, 4.44, 9.15], [2.96, 5.92, 9.17], [-8.88, 5.92, 11.24], [-10.36, 4.44, 11.26], [-10.36, 4.44, 13.34], [0.0, 2.96, 13.34], [0.0, 0.0, 15.44], [-10.36, 4.44, 15.44], [-10.36, 4.44, 17.53], [-8.88, 2.96, 17.53], [-11.83, 2.96, 19.64], [-10.36, 4.44, 19.64], [-10.37, 4.45, 21.75], [-11.84, 2.97, 21.76], [-11.79, 3.02, 23.91], [-10.32, 4.47, 23.82], [-0.0, 2.96, 7.06], [1.48, 4.44, 7.04], [1.48, 4.44, 9.15], [-0.0, 2.96, 9.17], [2.96, 5.92, 11.24], [1.48, 4.44, 11.26], [1.48, 4.44, 13.34], [0.0, 5.92, 13.34], [0.0, 2.96, 15.44], [1.48, 4.44, 15.44], [1.48, 4.44, 17.53], [-8.88, 5.92, 17.53], [0.0, 2.96, 19.63], [1.48, 4.44, 19.63], [1.47, 4.46, 21.74], [0.01, 2.97, 21.76], [-0.02, 2.98, 23.95], [1.5, 4.48, 23.96], [-0.0, 5.92, 7.06], [-1.48, 1.48, 7.04], [-1.48, 1.48, 9.15], [-0.0, 5.92, 9.17], [-0.0, 2.96, 11.24], [-1.48, 1.48, 11.26], [-1.48, 1.48, 13.34], [-2.96, 2.96, 13.34], [0.0, 5.92, 15.44], [-1.48, 1.48, 15.44], [-1.48, 1.48, 17.53], [2.96, 5.92, 17.53], [0.01, 5.92, 19.63], [-1.47, 1.48, 19.63], [-1.47, 1.48, 21.75], [0.02, 5.92, 21.74], [-0.03, 5.94, 23.89], [-1.52, 1.51, 23.89], [-2.77, 5.9, 43.41], [-0.22, 6.16, 43.25], [0.93, 4.0, 43.4], [-1.9, 1.99, 42.62], [-5.7, 2.16, 42.53], [-1.35, 4.17, 42.58], [-0.0, 4.83, 42.62], [-5.15, 2.34, 41.17], [-3.8, 2.96, 41.21], [0.51, 5.01, 41.23], [-3.33, 5.1, 40.79], [-0.17, 1.72, 40.39], [-2.03, 6.94, 40.48], [-2.48, 1.08, 39.85], [0.29, 3.53, 39.07], [-2.93, 5.03, 38.41], [-1.91, 2.82, 38.25], [-1.9, 6.97, 37.9], [0.31, 5.48, 37.84], [-4.23, 3.2, 37.63], [-2.86, 3.77, 37.64], [0.76, 5.76, 36.46], [-0.83, 0.41, 36.46], [-2.41, 4.04, 36.25], [-0.21, 2.56, 36.2], [-3.16, 0.78, 35.85], [0.82, 4.5, 35.68], [-2.49, 6.01, 35.05], [-2.92, 2.52, 34.34], [-0.31, 2.56, 33.71], [-5.21, 1.83, 33.54], [0.71, 4.49, 33.19], [-3.0, 4.49, 33.14], [-1.62, 0.72, 32.93], [-0.25, 1.29, 32.93], [-2.55, 4.76, 31.75], [-1.18, 5.34, 31.76], [0.2, 1.57, 31.55], [-3.51, 1.57, 31.49], [-9.42, 7.19, 31.14], [-2.49, 3.49, 30.99], [0.21, 3.47, 30.3], [-11.91, 2.83, 29.49], [-3.29, 1.45, 28.83], [0.53, 5.08, 28.73], [-2.18, 3.46, 28.67], [-0.27, 1.85, 28.28], [-1.8, 5.62, 28.14], [-0.38, 6.07, 28.08], [0.47, 1.89, 26.99], [-9.97, 5.29, 27.28], [0.05, 6.23, 26.67], [2.07, 4.54, 26.35], [-0.13, 2.94, 26.12], [-11.4, 3.53, 26.34], [-2.42, 2.49, 26.1], [-8.68, 7.38, 43.41], [-6.14, 7.64, 43.25], [-4.99, 5.48, 43.4], [-7.82, 3.47, 42.62], [0.22, 0.68, 42.53], [-7.27, 5.65, 42.58], [-5.92, 6.31, 42.62], [-11.07, 3.82, 41.17], [-9.72, 4.44, 41.21], [-5.41, 6.49, 41.23], [-9.25, 6.58, 40.79], [-6.09, 3.2, 40.39], [-7.95, 8.42, 40.48], [-8.4, 2.56, 39.85], [-5.63, 5.01, 39.07], [-8.84, 6.51, 38.41], [-7.82, 4.3, 38.25], [-7.82, 8.45, 37.9], [-5.61, 6.96, 37.84], [-10.15, 4.68, 37.63], [-8.78, 5.25, 37.64], [-5.16, 7.24, 36.46], [-6.75, 1.89, 36.46], [-8.33, 5.52, 36.25], [-6.12, 4.04, 36.2], [-9.08, 2.26, 35.85], [-5.1, 5.98, 35.68], [-8.41, 7.49, 35.05], [-8.84, 4.0, 34.34], [-6.23, 4.04, 33.71], [-11.13, 3.31, 33.54], [-5.2, 5.97, 33.19], [-8.92, 5.97, 33.14], [-7.54, 2.2, 32.93], [-6.17, 2.77, 32.93], [-8.46, 6.24, 31.75], [-7.1, 6.82, 31.76], [-5.71, 3.05, 31.55], [-9.43, 3.05, 31.49], [-3.51, 5.71, 31.14], [-8.41, 4.97, 30.99], [-5.66, 5.1, 30.37], [-5.89, 1.59, 29.49], [-9.27, 3.07, 29.05], [-5.18, 6.84, 28.83], [-7.92, 4.95, 28.7], [-5.75, 3.72, 28.26], [-7.5, 7.12, 28.11], [-6.16, 7.78, 28.19], [-5.29, 3.99, 26.87], [-3.81, 4.21, 26.87], [-8.61, 2.24, 26.86], [-3.67, 6.67, 26.54], [-5.93, 5.22, 26.34], [-5.64, 2.82, 26.04], [-8.25, 4.52, 26.0]], "largest_force_eV_per_A": 0.216}, "run_times": ["structure search with the learned potential PET-MAD and D3 (274 atoms): 821 s on 16 vCPUs (AMD EPYC).", "r²SCAN+rVV10 potentials and edges of a bulk crystal in our DFT code, 2 runs (2 to 14 atoms): 6 to 7 s each on 16 vCPUs (AMD EPYC, Intel Xeon).", "HSE06 band edges of a bulk crystal in our DFT code, 2 runs (2 to 14 atoms): 4 to 24 s each on 16 vCPUs (AMD EPYC).", "r²SCAN+rVV10 relaxation of a slab in our DFT code, 3 runs (112 to 274 atoms): 115 to 3,619 s each on 16 vCPUs (AMD EPYC, Intel Xeon).", "r²SCAN+rVV10 single point of a slab in our DFT code, 3 runs (112 to 274 atoms): 35 to 527 s each on 16 vCPUs (AMD EPYC, Intel Xeon)."]}